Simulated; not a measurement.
{"series": "Wet etching by H₃O⁺ (hydrolysis), with 6 further water molecules: M(OH)₂(H₂O)–AsH₂", "what_changes": "the element M", "about": "These values are gathered from the members' own records, and the series may have further members that aren't given here. A pair of members is compared in the methods that have both. The methods disagree on it if two put it in opposite orders, each by more than any stated margin, and it's otherwise too close to tell if one is within that margin. Signs are counted likewise. A percentage is null where the mean size is within the margin. Agreement between methods doesn't show that they're right.", "quantities": [{"quantity": "the free-energy barrier at 25 °C, in kJ/mol, as the largest rise from the separate reactants, their complex or an intermediate", "methods_and_checks": ["Each cluster is a free molecule, whose name gives the bond that breaks after a dash, or as atoms 1 and 2 of its SMILES, and one step's rate isn't a film's etch rate. The functionals' values are def2-TZVPD single points by PySCF 2.15.1, in SMD water unless another continuum is named, on B3LYP-D4's structures, which a learned potential proposed, and with B3LYP-D4's vibrations. Any CCSD(T) is Psi4 1.11's DLPNO, with MP2's correction to the basis limit and ωB97M-V's solvation. The separate reactants are the cluster alone, and the etchant with its waters, each at 1 mol/L but for water, which is pure. Every method's barrier is along the path whose top is the lowest found by ωB97M-V, though it may start from a minimum beside that path, and every method's highest free energy is on that same path, which needn't be the lowest by the other methods. These calculations missed their check against measurements. ωB97M-V's barriers are 13 kJ/mol (17%) off on average for molecules in water, and order 49 of 53 clearly different pairs rightly, but its differences are about as far off as the measured ones are large. Against films' etch rates it's 27 kJ/mol (30%) off for Si, Ge and their compounds, and 44 (54%) too low for metals' oxides. It orders only 24 of 35 clear pairs of films rightly, and wrongly makes nitride faster than silica in dilute HF, and Ge slower than Si in H₂O₂.", "A metal starts with at most four neighbours here, fewer than it has in many solids, and so may react far more easily than its film. Its levels include its uptake of water, which is taken to be fast, so they aren't like for like with a nonmetal's. It can take up only the case's own few waters, which it shares with any second metal, so it may still have too few.", "Water's own path also runs in such a bath, so a barrier above water's doesn't mean that this etchant slows the step."], "members": [{"member": "Ga(OH)₂(H₂O)–AsH₂", "note": "Hydrolysis.", "ωB97M-V": 81.1, "PBE0-D3(BJ)": 70.4, "r²SCAN-D4": 65.3, "LC-ωPBE-D3(BJ)": 67.3, "ωB97M-V in C-PCM": 100.3}, {"member": "In(OH)₂(H₂O)–AsH₂", "note": "Hydrolysis. Its record lists a doubt.", "ωB97M-V": 94.6, "PBE0-D3(BJ)": 83.9, "r²SCAN-D4": 80.4, "LC-ωPBE-D3(BJ)": 74.2, "ωB97M-V in C-PCM": 109.7}], "agreement": {"margin": 4.0, "all methods": {"on_each_member's_sign": {"agree": 2, "disagree": 0}, "on_each_pair's_order": {"agree": 1, "disagree": 0}}, "PBE0-D3(BJ) against ωB97M-V": {"on_each_member's_sign": {"agree": 2, "disagree": 0}, "on_each_pair's_order": {"agree": 1, "disagree": 0}, "mean_difference": -10.7, "mean_absolute_difference_as_percent_of_the_mean_size": 12.2, "mean_absolute_difference_in_changes_between_members_as_percent_of_their_mean_size": 0.0}, "r²SCAN-D4 against ωB97M-V": {"on_each_member's_sign": {"agree": 2, "disagree": 0}, "on_each_pair's_order": {"agree": 1, "disagree": 0}, "mean_difference": -15.0, "mean_absolute_difference_as_percent_of_the_mean_size": 17.1, "mean_absolute_difference_in_changes_between_members_as_percent_of_their_mean_size": 11.9}, "LC-ωPBE-D3(BJ) against ωB97M-V": {"on_each_member's_sign": {"agree": 2, "disagree": 0}, "on_each_pair's_order": {"agree": 1, "disagree": 0}, "mean_difference": -17.1, "mean_absolute_difference_as_percent_of_the_mean_size": 19.5, "mean_absolute_difference_in_changes_between_members_as_percent_of_their_mean_size": 48.9}, "ωB97M-V in C-PCM against ωB97M-V": {"on_each_member's_sign": {"agree": 2, "disagree": 0}, "on_each_pair's_order": {"agree": 1, "disagree": 0}, "mean_difference": 17.2, "mean_absolute_difference_as_percent_of_the_mean_size": 19.5, "mean_absolute_difference_in_changes_between_members_as_percent_of_their_mean_size": 30.4}}}, {"quantity": "the path's highest free energy above the separate reactants at 25 °C, in kJ/mol", "methods_and_checks": ["Each cluster is a free molecule, whose name gives the bond that breaks after a dash, or as atoms 1 and 2 of its SMILES, and one step's rate isn't a film's etch rate. The functionals' values are def2-TZVPD single points by PySCF 2.15.1, in SMD water unless another continuum is named, on B3LYP-D4's structures, which a learned potential proposed, and with B3LYP-D4's vibrations. Any CCSD(T) is Psi4 1.11's DLPNO, with MP2's correction to the basis limit and ωB97M-V's solvation. The separate reactants are the cluster alone, and the etchant with its waters, each at 1 mol/L but for water, which is pure. Every method's barrier is along the path whose top is the lowest found by ωB97M-V, though it may start from a minimum beside that path, and every method's highest free energy is on that same path, which needn't be the lowest by the other methods. These calculations missed their check against measurements. ωB97M-V's barriers are 13 kJ/mol (17%) off on average for molecules in water, and order 49 of 53 clearly different pairs rightly, but its differences are about as far off as the measured ones are large. Against films' etch rates it's 27 kJ/mol (30%) off for Si, Ge and their compounds, and 44 (54%) too low for metals' oxides. It orders only 24 of 35 clear pairs of films rightly, and wrongly makes nitride faster than silica in dilute HF, and Ge slower than Si in H₂O₂.", "A metal starts with at most four neighbours here, fewer than it has in many solids, and so may react far more easily than its film. Its levels include its uptake of water, which is taken to be fast, so they aren't like for like with a nonmetal's. It can take up only the case's own few waters, which it shares with any second metal, so it may still have too few.", "Water's own path also runs in such a bath, so a barrier above water's doesn't mean that this etchant slows the step."], "members": [{"member": "Ga(OH)₂(H₂O)–AsH₂", "ωB97M-V": 57.2, "PBE0-D3(BJ)": 37.3, "r²SCAN-D4": 32.9, "LC-ωPBE-D3(BJ)": 46.5, "ωB97M-V in C-PCM": 62.4}, {"member": "In(OH)₂(H₂O)–AsH₂", "ωB97M-V": 46.9, "PBE0-D3(BJ)": 36.2, "r²SCAN-D4": 26.6, "LC-ωPBE-D3(BJ)": 34.8, "ωB97M-V in C-PCM": 45.0}], "agreement": {"margin": 4.0, "all methods": {"on_each_member's_sign": {"agree": 2, "disagree": 0}, "on_each_pair's_order": {"agree": 0, "disagree": 0, "too_close_to_tell": 1}}, "PBE0-D3(BJ) against ωB97M-V": {"on_each_member's_sign": {"agree": 2, "disagree": 0}, "on_each_pair's_order": {"agree": 0, "disagree": 0, "too_close_to_tell": 1}, "mean_difference": -15.3, "mean_absolute_difference_as_percent_of_the_mean_size": 29.4, "mean_absolute_difference_in_changes_between_members_as_percent_of_their_mean_size": 89.3}, "r²SCAN-D4 against ωB97M-V": {"on_each_member's_sign": {"agree": 2, "disagree": 0}, "on_each_pair's_order": {"agree": 1, "disagree": 0}, "mean_difference": -22.3, "mean_absolute_difference_as_percent_of_the_mean_size": 42.8, "mean_absolute_difference_in_changes_between_members_as_percent_of_their_mean_size": 38.8}, "LC-ωPBE-D3(BJ) against ωB97M-V": {"on_each_member's_sign": {"agree": 2, "disagree": 0}, "on_each_pair's_order": {"agree": 1, "disagree": 0}, "mean_difference": -11.4, "mean_absolute_difference_as_percent_of_the_mean_size": 21.9, "mean_absolute_difference_in_changes_between_members_as_percent_of_their_mean_size": 13.6}, "ωB97M-V in C-PCM against ωB97M-V": {"on_each_member's_sign": {"agree": 2, "disagree": 0}, "on_each_pair's_order": {"agree": 1, "disagree": 0}, "mean_difference": 1.65, "mean_absolute_difference_as_percent_of_the_mean_size": 6.8, "mean_absolute_difference_in_changes_between_members_as_percent_of_their_mean_size": 68.9}}}]}